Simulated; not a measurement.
{"formula": "Sr2In7Si", "space_group": "P-4m2", "property": "orbital make-up of the electronic states", "method": {"name": "r²SCAN, with Löwdin's projections of the states", "program": "our DFT code", "known_error": "In our tests on 61 crystals, our DFT code and VASP agreed within 0.05 eV on a centre and 1 point on a share nine times in ten, but another choice of orbitals often changes a share by 10 to 60% of itself, and typically moves a centre by 0.1 eV, or by 0.3 for an early metal's d and 0.7 for a metal's p."}, "notes": ["Our DFT code projects the states on free atoms' orbitals, made orthogonal by Löwdin's method, and our own script averages over energy, so counts and shares are approximate.", "A shell's centre is the mean energy of the middle 80% of its filled states, over all its element's atoms, and its marks are the means around their 10% and 90% points. Its count includes its share of the bonds, so a formally empty shell has one too.", "Energies are from the Fermi level, and states are counted down to −17 eV. A shell may have gaps between its marks, so its centre is a mean and needn't be a level. Weight in a distant band can pull a mark far out, and the centre too.", "Densities of states are of both spins, and are converged to about 5%, except beside narrow peaks and in dips. Those at the Fermi level are averaged over about 0.1 eV, so beside a steep edge they take in its tail.", "The rest of the states lies in shells that aren't named, such as most elements' outer s, or in no orbital, as between the atoms. Most metals' empty p shells aren't projected on, so their neighbours' counts and shares take in part of that weight.", "The empty d shell of Sr is projected on for the shares, and not for the counts.", "The d shell of Sr is wide enough to take in part of the neighbours' states, so its weight at the Fermi level can be too high.", "These states are calculated without spin–orbit coupling, which would split In 5p."], "values": {"filled_shells": {"In 5s": {"electrons_per_atom": 1.1, "centre_eV": -5.95, "lower_mark_eV": -9.0, "upper_mark_eV": -2.1}, "In 5p": {"electrons_per_atom": 2.3, "centre_eV": -3.15, "lower_mark_eV": -7.5, "upper_mark_eV": -0.7}, "Si 3p": {"electrons_per_atom": 2.8, "centre_eV": -2.93, "lower_mark_eV": -6.8, "upper_mark_eV": -0.8}}, "states_at_the_fermi_level_per_eV_per_atom": 0.22, "mean_states_per_eV_per_atom_in_ranges_from_the_fermi_level": {"−1.5 to 0 eV": 0.37, "−0.3 to 0 eV": 0.33, "0 to 0.3 eV": 0.23, "0 to 1.5 eV": 0.45}, "shares_at_the_fermi_level_percent": {"In 5p": 55, "In 5s": 12, "Si 3p": 12, "Sr 4d": 12, "the rest": 9}, "states_at_the_fermi_level_per_eV_per_atom_of_its_element": {"Sr 4d": 0.13, "In 5s": 0.038, "In 5p": 0.17, "Si 3p": 0.26}}, "structure": {"cell": {"a": 4.932, "c": 11.654}, "sites": [["Sr", "2g", 0, 0.5, 0.2642], ["In", "1a", 0, 0, 0], ["In", "1b", 0.5, 0.5, 0], ["In", "1c", 0.5, 0.5, 0.5], ["In", "2g", 0, 0.5, 0.622], ["In", "2g", 0, 0.5, 0.8613], ["Si", "1d", 0, 0, 0.5]], "relaxed_in": "r²SCAN", "starting_structure": "a guess, made by putting other elements into a known structure and scaling its cell"}, "ground_state": {"method": "r²SCAN", "program": "our DFT code", "energy_above_hull_meV_per_atom": 91, "magnetic_order": "none"}, "notes_on_the_results": {"notes": ["Within 1.5 eV of the Fermi level the density of states, per eV and atom and averaged over about 0.1 eV, is highest (0.65) at +1.25 eV. Within 1.5 eV of the Fermi level it is lowest (0.21) at +0.10 eV."]}, "run_times": {"this_property": ["Our DFT code, r²SCAN single point with density of states, 2 runs (10 atoms, 147 k-points, 1,014-point k-mesh for the density of states): 31 to 32 s each on 16 vCPUs (AMD EPYC).", "Of these, the runs added for the analysis of the shells (methods run: r²SCAN) used 8.5 vCPU-minutes.", "Of these, the runs added for the analysis of the Fermi level (methods run: r²SCAN) used 8.3 vCPU-minutes.", "A calculation may also rest on runs that weren't added for it."]}}